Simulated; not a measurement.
{"subject": "Segregation of Y to the Σ3 (111)[1-10] symmetric tilt boundary of Mo (bcc)", "series": ["Guests at the Σ3 (111)[1-10] symmetric tilt boundary of Mo (bcc), in which the guest changes", "Y at the grain boundaries of Mo (bcc), in which the boundary changes", "Y at the Σ3 (111)[1-10] symmetric tilt boundary of bcc metals, in which the host changes"], "method": "Plane-wave PAW r²SCAN, at a cutoff of 450 eV, with no spin–orbit coupling, zero-point energy or entropy. The periodic cell has 120 sites and one guest for every 0.69 nm² of the boundary, 8.9 Å from its images. Its size is fixed, and its second boundary, whose atoms are held, is 13.9 Å away. The learned potential PET-MAD proposed forms at the boundary from 24 starts. r²SCAN relaxed 7 of those forms, mostly the likeliest to be lowest. The perfect crystal, in a cell of 128 sites, was searched likewise. The starts had the guest both on sites and in holes, and an atom that it replaces goes to the perfect crystal. The boundary has more symmetry than the whole cell, so some of the forms that were relaxed may be near copies. Only the lowest of any that match is listed. A guest beside a vacancy wasn't tried, and a large one may lie lower there. Relaxations ran to 0.015 eV/Å, looser than the program's default, on 6 k-points with a Gaussian smearing of 0.25 eV. Each energy is a single point on 30 k-points, at a smearing of 0.15 eV, with a search for lower electronic states, extrapolated to no smearing. In those the program solves a few k-points and interpolates to the rest, which isn't its default, and the search's trials take a coarser mesh. The other cells' meshes are about as dense. The other methods are such single points on r²SCAN's lowest structures, scaled to their own volume of Mo: PBEsol (300 eV, lengths × 0.9932) and RPBE (300 eV, lengths × 1.008). Neighbours are an element's atoms up to 1.25 times as far as its nearest. A segregation energy is a form's energy less that of the guest's lowest form in the perfect crystal, so a negative one means that the boundary binds it. Whether the guest would dissolve or precipitate isn't tested.", "known_errors": "In our tests on 14 cases in metals, twice the area moved the lowest segregation energy by 0.04 eV on average (6% of the mean size, and at most 0.20 eV), and the change in the work of separation by 0.05 eV on average (5% of the mean size, and at most 0.39 eV). Harder searches on other potentials found a form over 0.05 eV lower, in the bulk or at the boundary, in none of 40 random cases, and on the faces in 1 of 40.", "lab_check": "This sort missed its lab check, of segregation energies in metals. Differences between guests' enthalpies in one metal were off by 0.43 eV, or 139% of their measured size. The median of three of our higher-energy boundaries stood for a polycrystal. Ours is the lowest site's energy at 0 K, while a measurement is made hot, and averages over many sites.", "clean_boundary": {"method": "r²SCAN", "crystal": "bcc", "sigma": 3, "disorientation_deg": 60.0, "energy_J_m2": 2.026, "excess_volume_A": 0.26, "work_of_separation_J_m2": 4.41, "roomiest_hole_radius_A": 2.1, "roomiest_hole_radius_in_the_bulk_A": 1.76, "repeat_in_coincidence_cells": 1, "found_by": "A search of 2,861 trials on interatomic potentials, ranked by the learned PET-MAD, varied the grains' slide, the boundary's number of atoms and its repeat, at the crystal's composition. r²SCAN relaxed the lowest candidates, and this is the lowest of those that ended soundly, or the simplest that ties with it. Another form lies within 3% of its energy."}, "in_the_perfect_crystal": [{"form": "in place of Mo", "r²SCAN": {"site_without_the_guest": {"neighbours": "14 Mo at a mean 2.91 Å", "Voronoi_volume_A3": 15.6}, "guest_to_neighbours_A": {"Mo": [2.81, 2.81, 2.81, 2.81, 2.81, 2.81, 2.81, 2.81, 3.18, 3.18, 3.18, 3.18, 3.18, 3.18]}, "guest_Voronoi_volume_A3": 16.9, "largest_move_of_the_host_A": 0.08, "guest_Bader_charge_e": 1.23}}], "at_the_boundary": [{"form": "in place of Mo, 1.9 Å from the plane", "r²SCAN": {"site_without_the_guest": {"neighbours": "13 Mo at a mean 2.94 Å", "Voronoi_volume_A3": 17.0}, "guest_off_that_site_A": 0.52, "guest_to_neighbours_A": {"Mo": [2.76, 2.77, 2.78, 2.99, 2.99, 3.02, 3.03, 3.04, 3.09, 3.3, 3.42]}, "guest_Voronoi_volume_A3": 19.3, "largest_move_of_the_host_A": 0.24, "guest_Bader_charge_e": 1.37, "segregation_energy_eV": -1.33}}, {"form": "in place of Mo, on the plane (the roomiest site)", "r²SCAN": {"site_without_the_guest": {"neighbours": "14 Mo at a mean 3.00 Å", "Voronoi_volume_A3": 18.1}, "guest_to_neighbours_A": {"Mo": [2.88, 2.89, 2.94, 2.94, 2.94, 2.96, 3.01, 3.01, 3.2, 3.21, 3.26, 3.27, 3.32, 3.33]}, "guest_Voronoi_volume_A3": 19.9, "largest_move_of_the_host_A": 0.16, "guest_Bader_charge_e": 1.41, "segregation_energy_eV": -1.21}}, {"form": "in place of Mo, 2.9 Å from the plane", "r²SCAN": {"site_without_the_guest": {"neighbours": "14 Mo at a mean 2.90 Å", "Voronoi_volume_A3": 15.7}, "guest_to_neighbours_A": {"Mo": [2.81, 2.81, 2.82, 2.83, 2.83, 2.84, 2.87, 2.95, 3.07, 3.08, 3.08, 3.21, 3.22, 3.22]}, "guest_Voronoi_volume_A3": 17.1, "largest_move_of_the_host_A": 0.16, "guest_Bader_charge_e": 1.27, "segregation_energy_eV": 0.12}}, {"form": "in place of Mo, 3.8 Å from the plane", "r²SCAN": {"site_without_the_guest": {"neighbours": "14 Mo at a mean 2.90 Å", "Voronoi_volume_A3": 15.4}, "guest_to_neighbours_A": {"Mo": [2.68, 2.81, 2.81, 2.81, 2.81, 2.82, 2.82, 2.82, 3.17, 3.17, 3.18, 3.2, 3.21, 3.22]}, "guest_Voronoi_volume_A3": 16.7, "largest_move_of_the_host_A": 0.12, "guest_Bader_charge_e": 1.21, "segregation_energy_eV": 0.23}}, {"form": "in place of Mo, 1.2 Å from the plane (the tightest site)", "r²SCAN": {"site_without_the_guest": {"neighbours": "10 Mo at a mean 2.77 Å", "Voronoi_volume_A3": 15.4}, "guest_to_neighbours_A": {"Mo": [2.48, 2.79, 2.81, 2.82, 2.89, 2.89, 3.03]}, "guest_Voronoi_volume_A3": 18.2, "largest_move_of_the_host_A": 0.33, "guest_Bader_charge_e": 1.11, "segregation_energy_eV": 0.65}}], "lowest_form": {"segregation_energy_eV": {"r²SCAN": -1.33, "PBEsol": -1.17, "RPBE": -1.19}, "agreement": "The methods agree on the sign. In r²SCAN, PBEsol and RPBE the boundary binds the guest. They span 0.16 eV, or 12% of the largest."}, "cohesion": {"method": "The cell is parted at the weakest cut that was found for the clean boundary (others may be as weak) by 13 Å of vacuum, with a dipole correction, and relaxed. The change in the work of separation is the guest's energy on the faces less that in its lowest form at the boundary (Rice and Wang's measure), so a positive one strengthens it and a negative one embrittles it. This is ideal brittle parting, with no plasticity, and it matters only as far as the guest gathers there. r²SCAN relaxed 3 of the potential's forms on the faces.", "lab_check": "This sort passed its lab check, of the sign of a guest's effect on cohesion in metals. Most of those measurements are loose, and the size of the change is unchecked.", "with_the_guest_in_its_lowest_form_on_or_just_under_either_face": {"form": "in place of Mo, 0.7 Å beyond the outermost plane of a face", "r²SCAN": {"site_without_the_guest": {"neighbours": "7 Mo at a mean 2.76 Å"}, "guest_off_that_site_A": 0.67, "guest_to_neighbours_A": {"Mo": [3.01, 3.01, 3.01, 3.09, 3.32, 3.32, 3.32]}, "largest_move_of_the_host_A": 0.09, "guest_Bader_charge_e": 1.43, "change_in_work_function_eV": -0.7, "segregation_energy_eV": -3.46}, "change_in_work_of_separation_eV_per_guest": {"r²SCAN": -2.13, "PBEsol": -2.12, "RPBE": -1.97}, "at_this_coverage": {"r²SCAN": {"J_m2": -0.5, "percent_of_the_clean_work": -11.3}}, "agreement": "The methods agree on the sign. In r²SCAN, PBEsol and RPBE it lowers the work of separation of the boundary. They span 0.16 eV, or 8% of the largest."}, "with_the_guest_left_where_that_cut_finds_it": {"form": "in place of Mo, in the outermost plane of a face", "r²SCAN": {"site_without_the_guest": {"neighbours": "10 Mo at a mean 2.79 Å"}, "guest_off_that_site_A": 0.63, "guest_to_neighbours_A": {"Mo": [2.98, 2.98, 2.98, 3.08, 3.08, 3.09, 3.27, 3.41, 3.42, 3.42]}, "largest_move_of_the_host_A": 0.51, "guest_Bader_charge_e": 1.35, "change_in_work_function_eV": -0.46, "segregation_energy_eV": -1.57}, "change_in_work_of_separation_eV_per_guest": {"r²SCAN": -0.24, "PBEsol": -0.26, "RPBE": -0.27}, "at_this_coverage": {"r²SCAN": {"J_m2": -0.06, "percent_of_the_clean_work": -1.3}}, "agreement": "The methods agree on the sign. In r²SCAN, PBEsol and RPBE it lowers the work of this parting, which isn't the easiest. They span 0.03 eV, or 11% of the largest."}}, "structure": {"about": "The lowest form at the boundary, relaxed in r²SCAN, in Å, from the guest outwards. The boundary is normal to z.", "cell": [[8.912, 0.0, 0.0], [4.456, 7.718, 0.0], [0.0, 0.0, 27.811]], "atoms": "Y 0.00 0.00 0.00; Mo 2.40 -1.36 0.19; Mo -2.41 -1.36 0.20; Mo -0.01 2.77 0.21; Mo -2.29 1.27 1.44; Mo -0.01 -2.60 -1.48; Mo 2.26 1.34 -1.49; Mo 2.35 1.26 1.44; Mo -2.28 1.34 -1.49; Mo 0.04 -2.73 1.45; Mo -0.01 0.03 -3.30; Mo 0.06 -0.14 3.42; Mo 2.19 -1.24 -2.40; Mo -2.21 -1.25 -2.40; Mo -0.01 2.57 -2.40; Mo 0.07 2.37 2.63; Mo -2.09 -1.41 2.63; Mo 2.23 -1.40 2.64; Mo 2.20 -3.85 -0.58; Mo -2.21 -3.85 -0.57; Mo 4.45 0.05 -0.60; Mo -0.01 -2.54 -4.20; Mo 2.22 1.33 -4.20; Mo -2.16 1.13 4.30; Mo -2.25 1.33 -4.20; Mo 2.31 1.13 4.30; Mo 0.07 -2.74 4.30; Mo 4.45 2.59 0.20; Mo -4.43 -2.62 1.28; Mo -4.46 -2.55 -1.57; Mo -2.14 3.71 3.34; Mo 2.28 3.71 3.34; Mo -4.39 -0.17 3.33; Mo 2.22 -3.82 -3.32; Mo -2.25 -3.82 -3.31; Mo 4.44 0.03 -3.32; Mo 4.44 2.60 -2.42; Mo 2.22 -1.25 -5.12; Mo -2.25 -1.25 -5.12; Mo 0.07 2.42 5.22; Mo -0.01 2.62 -5.12; Mo 4.52 2.42 2.65; Mo -2.16 -1.45 5.21; Mo 2.31 -1.45 5.21; Mo -0.02 0.05 -6.00; Mo 0.08 -0.17 6.10; Mo -4.47 -2.53 -4.20; Mo -4.38 -2.73 4.22; Mo 4.44 2.62 -5.12; Mo 4.53 2.41 5.21; Mo -0.02 -2.52 -6.94; Mo 2.21 1.34 -6.94; Mo -2.15 1.12 7.00; Mo -2.24 1.33 -6.94; Mo -2.14 3.70 6.09; Mo 2.31 1.12 7.00; Mo 2.22 -3.81 -6.03; Mo -2.25 -3.81 -6.03; Mo 4.44 0.04 -6.03; Mo 2.29 3.70 6.09; Mo -4.38 -0.18 6.09; Mo 0.08 -2.74 7.00; Mo 2.20 -1.23 -7.84; Mo -2.24 -1.23 -7.84; Mo -0.02 2.62 -7.84; Mo 0.08 2.40 7.92; Mo -2.15 -1.46 7.92; Mo 2.31 -1.46 7.92; Mo -4.47 -2.52 -6.95; Mo -4.38 -2.74 7.00; Mo -0.02 0.05 -8.73; Mo 0.08 -0.18 8.82; Mo 4.44 2.63 -7.85; Mo 4.54 2.40 7.91; Mo 2.21 -3.81 -8.73; Mo -2.24 -3.81 -8.73; Mo -2.15 3.68 8.82; Mo 4.44 0.05 -8.73; Mo 2.31 3.68 8.82; Mo -4.37 -0.18 8.82; Mo -0.02 -2.51 -9.66; Mo 2.21 1.35 -9.66; Mo -2.25 1.35 -9.66; Mo -2.15 1.10 9.74; Mo 2.31 1.10 9.74; Mo 0.08 -2.76 9.74; Mo 2.21 -1.23 -10.60; Mo -2.25 -1.23 -10.60; Mo 0.09 2.38 10.64; Mo -0.02 2.63 -10.60; Mo -4.48 -2.51 -9.66; Mo -2.14 -1.48 10.64; Mo 2.31 -1.48 10.64; Mo -4.37 -2.76 9.73; Mo -0.02 0.07 -11.30; Mo 0.08 -0.18 11.52; Mo 4.44 2.63 -10.60; Mo 4.54 2.38 10.64; Mo 2.21 -3.79 -11.30; Mo -2.25 -3.79 -11.30; Mo 4.43 0.07 -11.30; Mo -2.14 3.67 11.52; Mo 2.31 3.67 11.52; Mo -4.37 -0.19 11.52; Mo -2.14 1.09 12.46; Mo 2.32 1.09 12.46; Mo -2.19 1.22 -12.51; Mo 0.09 -2.77 12.46; Mo 2.26 1.22 -12.51; Mo 0.04 -2.64 -12.51; Mo -4.37 -2.77 12.46; Mo -4.42 -2.64 -12.51; Mo 0.09 2.38 13.39; Mo -2.14 -1.48 13.39; Mo 2.31 -1.48 13.39; Mo 0.09 -0.20 -13.72; Mo 4.54 2.38 13.39; Mo -2.14 3.66 -13.72; Mo 2.32 3.66 -13.72; Mo -4.37 -0.20 -13.72"}, "run_times": ["relaxations with the learned potential PET-MAD, which propose the guest's sites, 3 runs (120 to 128 atoms): 59 to 151 s each on 16 vCPUs (AMD EPYC, Intel Xeon).", "r²SCAN relaxation, 14 runs (120 to 129 atoms): 177 to 2,817 s each on 8 vCPUs (AMD EPYC, AMD EPYC 9755, Intel Xeon).", "r²SCAN single point, with a search for lower electronic states, in the DFT code, 9 runs (120 to 128 atoms): 340 to 876 s each on 16 vCPUs (AMD EPYC, Intel Xeon).", "PBEsol stresses of the perfect crystal, for its lattice, in the DFT code (1 atoms): 5 s on 16 vCPUs (AMD EPYC).", "PBEsol single point, with a search for lower electronic states, in the DFT code, 3 runs (120 to 128 atoms): 144 to 272 s each on 16 vCPUs (AMD EPYC, Intel Xeon).", "RPBE stresses of the perfect crystal, for its lattice, in the DFT code (1 atoms): 4 s on 16 vCPUs (AMD EPYC).", "RPBE single point, with a search for lower electronic states, in the DFT code, 3 runs (120 to 128 atoms): 100 to 403 s each on 16 vCPUs (AMD EPYC, Intel Xeon).", "r²SCAN single point, with a search for lower electronic states, in the DFT code, 2 runs (120 atoms): 47 to 62 s each on one H200.", "PBEsol single point, with a search for lower electronic states, in the DFT code, 2 runs (120 atoms): 24 s each on one H200.", "RPBE single point, with a search for lower electronic states, in the DFT code (120 atoms): 23 s on one H200.", "r²SCAN relaxation, in which at least one calculation stopped for want of memory, 5 runs: 527 to 1,282 s each on 8 vCPUs (AMD EPYC, AMD EPYC 9755).", "r²SCAN relaxation (120 atoms): 19 s on one H200.", "r²SCAN relaxation, 4 runs (120 to 121 atoms): 351 to 888 s each on 16 vCPUs (AMD EPYC 9755, Intel Xeon).", "r²SCAN single point, with a search for lower electronic states, in the DFT code, 2 runs (120 atoms): 79 to 84 s each on one H100.", "PBEsol single point, with a search for lower electronic states, in the DFT code, 2 runs (120 atoms): 25 to 27 s each on one H100.", "RPBE single point, with a search for lower electronic states, in the DFT code, 3 runs (120 atoms): 25 to 41 s each on one H100."]}